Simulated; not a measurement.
{"material": "Pm-3n Mo₃Ga(110) on I-42d AgGaTe₂(110)", "family": "metals on semiconductors and insulators", "design": {"substrate": "AgGaTe2", "film": "Mo3Ga", "fit": 1}, "method": "One abrupt interface between two stoichiometric slabs in vacuum, at 0 K, with the film strained to the substrate. Indices are on the axes of each space group's standard setting. Each crystal was relaxed beforehand in r²SCAN+rVV10 in VASP. The learned potential PET-MAD ranked its faces and endings, and with D3 chose the arrangement, and but for magnetic metals and some other magnets set the film's thinning and inner displacements and each slab's far face, which DFT holds as they are. r²SCAN+rVV10 in our DFT code (PAW, 480 eV, dipole correction) relaxed up to 6 Å on each side of the interface, and the same atoms of each slab alone, for up to three pairs of endings. The values are those of the pair with the highest work of separation less the cost of its two cuts, which is the potential's less what the bare slabs gain in DFT. Band edges are those of the unstrained bulk crystals in HSE06, plus any spin–orbit shift from r²SCAN in VASP, lined up by the atoms' potentials in each slab's middle, and followed to the interface along any field there.", "check_against_measurements": {"summary": "The barriers were compared with published measurements on 249 pairs, whatever face was measured and with a pair's two barriers related by its measured gap, and were 0.45 eV off for electrons and 0.53 for holes (root mean square), with the largest misses on wide gaps. Their differences between two substrates under one metal beat predicting none, though for electrons only narrowly without the gaps of over 5 eV, but those between two metals on one substrate didn't: they were 0.44 eV off against 0.38, though 70% of those measured at 0.2 eV or more had the right sign. The works were compared with those of 62 pairs, mostly from liquid drops on ceramics or glass and then raised by 28% (the median by which the solid metals' calculated surface energies exceed their liquids' measured surface tensions), and were 0.76 J/m² too high on average, most of all on nitrides, SiC and diamond, and their differences were worse than predicting none (1.04 against 0.54 J/m²). The dipole is unchecked. Where two metals' barriers were calculated to differ by 0.65 eV or more, the measured difference was typically a third of that, so a ranking of metals is the calculation's, and may not hold in real contacts. The 25 electron barriers that were calculated at 0.6 eV or less, with 1.5 eV or more for holes, were 0.5 eV too low on average. About a fifth of the library was added after this comparison: most of its magnets, ordered alloys and semimetals, every crystal of over 24 atoms, and those with Pr, Nd or a noble gas. Eleven electron barriers with those metals, seven of them Cr's, were then 0.77 eV off, or 0.43 without Cr on BN, which was 2.2 eV too low. Three more were stopped unfinished.", "properties": {"electron barrier": {"bar": "missed, with an error in a change of substrate of 0.63 eV, against a bar of 0.40 and 1.31 for predicting no change", "least_change_taken_as_resolved": "0.65 eV"}, "hole barrier": {"bar": "missed, with an error in a change of substrate of 0.80 eV, against a bar of 0.40 and 1.71 for predicting no change", "least_change_taken_as_resolved": "0.8 eV"}}, "failed": {"a barrier's change between two metals on one substrate": "an error of 0.44 eV, against a bar of 0.40 and 0.38 for predicting no change", "work of separation": "an error in a change of 1.04 J/m², against a bar of 0.45 and 0.54 for predicting no change"}}, "known_limit": "Against measurements of liquid metals on crystals with a gap, this method's works of separation did worse than predicting no change. They are those of ideal, clean faces, and can be many times the measured ones, above all on diamond, SiC and nitrides. Our DFT code often warns that a k-mesh, which is shifted off Γ, lacks the crystal's symmetry. For 107 bulk crystals with that warning, the HSE06 gaps were within 0.1 eV of VASP's. Its effect on the slabs is untested.", "warnings": ["Nothing tests how far the two crystals would react in time, or whether this interface could be grown. Other faces, endings or oxygen contents can give very different values."], "caution": "Some of these results are doubtful; see the notes after them.", "substrate": {"formula": "AgGaTe2", "space_group": "I-42d", "lattice_lengths_A": [6.32, 6.32, 12.068], "face": "(110)", "cells_in_the_ending": 1, "outer_planes_before_relaxing": "AgGaTe₂, AgGaTe₂ at 2.3 Å", "on_the_relaxed_bare_face": "each element's outermost atom lies at a depth of 0.0 Å for Te, 1.2 Å for Ga and 1.2 Å for Ag", "hse06_gap_eV": 1.06, "r2scan_rvv10_gap_without_spin_orbit_coupling_eV": 0.77, "spin_orbit_coupling_included": true, "bare_ionisation_energy_eV": 5.2, "bare_electron_affinity_eV": 4.14}, "film": {"formula": "Mo3Ga", "space_group": "Pm-3n", "lattice_lengths_A": [4.935, 4.935, 4.935], "face": "(110)", "cells_in_the_ending": 1, "outer_planes_before_relaxing": "Mo₂, Mo₂ at 0.9 Å, Mo₂ at 1.7 Å, Ga₂ at 2.6 Å", "on_the_relaxed_bare_face": "each element's outermost atom lies at a depth of 0.0 Å for Mo and 2.5 Å for Ga", "note": "The lattice lengths are the unstrained crystal's, and the bare levels the strained film's.", "bare_work_function_eV": 3.83}, "fit": "3 cells of Mo₃Ga(110) on 2 of AgGaTe₂(110), with [1-11] along [1-10], in 107.9 Å² and 176 atoms; the film is strained by +4.5% and −0.2% in the plane and −1.6% along its normal", "values": {"electron_barrier_eV": 0.35, "hole_barrier_eV": 0.71, "work_of_separation_J_per_m2": 2.71, "shortest_distance_across_A": 2.58, "interface_dipole_eV": -0.65}, "standard_errors": {}, "definitions": {"electron_barrier_eV": "The substrate's conduction edge less the Fermi level.", "hole_barrier_eV": "The Fermi level less the substrate's valence edge.", "work_of_separation_J_per_m2": "The energy to part the interface into two relaxed slabs, with the film still strained.", "shortest_distance_across_A": "The shortest distance between an atom of the substrate and one of the film.", "interface_dipole_eV": "How far joining raises the film's levels against the substrate's, from where a common vacuum level puts them."}, "search": ["the learned potential PET-MAD, with D3's dispersion, relaxed 64 placings of 3 pairs of endings, and has a work of separation of 2.75 J/m² for this one", "AgGaTe₂ ends, before relaxing and in one cell of its face, in AgGaTe₂, AgGaTe₂ at 2.3 Å", "Mo₃Ga ends, before relaxing and in one cell of its face, in Mo₂, Mo₂ at 0.9 Å, Mo₂ at 1.7 Å, Ga₂ at 2.6 Å"], "other_endings": ["in the same DFT with Mo₃Ga ending in Ga, Mo₂ at 0.9 Å, Mo₂ at 1.7 Å, Mo₂ at 2.6 Å (the cut goes through a plane of Ga₂, and leaves it partly filled, with Ga), which ranks 0.70 J/m² behind: electron barrier 0.39 eV, hole barrier 0.67 eV, dipole +0.18 eV and work of separation 2.02 J/m², with a bare work function of 4.71 eV for Mo₃Ga and Ga–Ag nearest across (its joined cell's furthest atom, of Ga, moved 3.18 Å; less sure, for a rearranged joined cell and the start of a reaction or of mixing)", "in the same DFT with Mo₃Ga ending in Ga₂, Mo₂ at 0.9 Å, Mo₂ at 1.7 Å, Mo₂ at 2.6 Å, which ranks 1.44 J/m² behind: electron barrier 0.22 eV, hole barrier 0.84 eV, dipole +0.30 eV and work of separation 1.28 J/m², with a bare work function of 4.66 eV for Mo₃Ga and Mo–Ga nearest across (its joined cell's furthest atom, of Ga, moved 1.46 Å; less sure, for charge in r²SCAN's own bands, a rearranged joined cell and the start of a reaction or of mixing)"], "bonding": "shortest distance across 2.58 Å (Mo–Ga, the film's atom first); contacts within 1.17 times their covalent radii and 0.7 Å of both atoms' shortest: Mo–Ga 11.1 per nm² at 2.58–2.97 Å, Mo–Te 15.8 per nm² at 2.74–3.16 Å, Mo–Ag 13.0 per nm² at 2.77–3.19 Å", "structure": {"cell_A": [[5.319, 7.182, 0.0], [-9.698, 7.182, 0.0], [0.0, 0.0, 48.0]], "symbols": "Te Ag Ga Te Te Ag Ga Te Te Ag Ga Te Te Ag Ga Te Te Ag Ga Te Te Ag Ga Te Te Ag Ga Te Te Ag Ga Te Te Ag Ga Te Te Ag Ga Te Te Ag Ga Te Te Ag Ga Te Te Ag Ga Te Te Ag Ga Te Te Ag Ga Te Te Ag Ga Te Te Ag Ga Te Te Ag Ga Te Te Ag Ga Te Te Ag Ga Te Ga Ga Mo Mo Mo Mo Mo Mo Ga Ga Mo Mo Mo Mo Mo Mo Ga Ga Mo Mo Mo Mo Mo Mo Ga Ga Mo Mo Mo Mo Mo Mo Ga Ga Mo Mo Mo Mo Mo Mo Ga Ga Mo Mo Mo Mo Mo Mo Ga Ga Mo Mo Mo Mo Mo Mo Ga Ga Mo Mo Mo Mo Mo Mo Ga Ga Mo Mo Mo Mo Mo Mo Ga Ga Mo Mo Mo Mo Mo Mo Ga Ga Mo Mo Mo Mo Mo Mo Ga Ga Mo Mo Mo Mo Mo Mo", "substrate_atoms": 80, "positions_from_the_learned_potential_A": [[-1.16, 6.2, 6.72], [-6.53, 7.34, 7.94], [-1.44, 3.99, 7.86], [-5.92, 10.04, 7.33], [0.12, 2.63, 9.44], [-4.15, 14.11, 9.27], [2.58, 3.6, 9.53], [2.8, 6.22, 9.64], [-5.87, 9.81, 11.66], [-1.09, 3.59, 11.74], [-5.94, 7.18, 11.74], [-0.93, 6.35, 11.82], [2.82, 6.35, 13.9], [2.66, 3.59, 13.98], [-0.0, 0.0, 13.98], [0.07, 2.63, 14.06], [-1.02, 6.22, 16.13], [-5.94, 7.18, 16.21], [-1.09, 3.59, 16.21], [-5.78, 9.94, 16.29], [0.16, 2.76, 18.37], [-0.0, 0.0, 18.44], [2.66, 3.59, 18.44], [2.73, 6.22, 18.52], [-5.87, 9.81, 20.6], [-1.09, 3.59, 20.68], [-5.94, 7.18, 20.68], [-0.93, 6.35, 20.76], [2.73, 6.58, 22.95], [2.73, 3.86, 22.77], [-0.13, 0.22, 22.67], [0.19, 2.78, 22.97], [-0.51, 6.25, 25.04], [3.64, 7.69, 25.88], [-1.1, 3.72, 25.06], [-6.14, 10.16, 25.41], [-0.09, 2.67, 27.46], [-7.52, 6.37, 27.45], [-5.0, 9.78, 27.85], [2.35, 5.88, 27.58], [-3.35, 13.38, 6.72], [0.98, 7.34, 7.94], [-3.63, 11.17, 7.86], [-3.73, 2.85, 7.33], [-2.06, 9.81, 9.44], [-1.96, 6.93, 9.27], [0.39, 10.78, 9.53], [-4.71, 6.22, 9.64], [1.64, 9.81, 11.66], [-3.28, 10.77, 11.74], [1.56, 7.18, 11.74], [-8.44, 6.35, 11.82], [-4.68, 6.35, 13.9], [-4.85, 3.59, 13.98], [-2.19, 7.18, 13.98], [-2.12, 9.81, 14.06], [-3.21, 13.4, 16.13], [1.56, 7.18, 16.21], [-3.28, 10.77, 16.21], [-3.59, 2.76, 16.29], [-2.02, 9.94, 18.37], [-2.19, 7.18, 18.44], [-4.85, 3.59, 18.44], [-4.78, 6.22, 18.52], [1.64, 9.81, 20.6], [-3.28, 10.77, 20.68], [1.56, 7.18, 20.68], [-8.44, 6.35, 20.76], [-4.73, 6.34, 22.91], [-4.81, 3.56, 22.97], [-2.12, 7.13, 23.04], [-2.11, 9.81, 23.0], [-3.68, 13.61, 25.02], [-6.35, 7.39, 25.0], [-3.73, 10.93, 24.75], [-3.45, 2.58, 25.26], [-2.02, 10.86, 26.9], [0.32, 9.6, 27.52], [-2.48, 5.83, 27.87], [-3.69, 7.53, 26.33], [-7.56, 6.02, 41.28], [-4.91, 9.7, 41.28], [-4.75, 12.43, 40.5], [2.3, 3.29, 40.51], [-6.23, 7.85, 39.66], [-3.73, 7.86, 39.62], [-4.85, 10.63, 38.82], [2.42, 5.08, 38.82], [-7.4, 9.64, 37.96], [-5.05, 6.07, 37.96], [-4.93, 8.74, 37.13], [-7.52, 6.97, 37.13], [-6.07, 11.45, 36.27], [-3.57, 11.45, 36.25], [-5.02, 6.96, 35.4], [-7.43, 8.74, 35.4], [-7.55, 6.06, 34.54], [-4.9, 9.65, 34.55], [-4.78, 12.32, 33.7], [2.34, 3.4, 33.71], [-6.23, 7.85, 32.87], [-3.71, 7.87, 32.83], [-4.83, 10.57, 31.97], [2.42, 5.16, 31.99], [-7.37, 9.64, 31.2], [-5.07, 6.08, 31.2], [-4.93, 8.69, 30.25], [-7.5, 7.04, 30.2], [-6.06, 11.49, 29.58], [-3.58, 11.5, 29.43], [-4.94, 6.8, 28.65], [-7.44, 8.95, 28.65], [-2.55, 6.02, 41.28], [0.1, 9.7, 41.28], [-5.06, 5.25, 40.5], [-2.39, 10.47, 40.51], [-1.22, 7.85, 39.66], [1.28, 7.86, 39.62], [0.15, 10.63, 38.82], [-2.28, 12.26, 38.82], [-2.39, 9.64, 37.96], [-0.05, 6.07, 37.96], [0.08, 8.74, 37.13], [-2.51, 6.97, 37.13], [-1.06, 11.45, 36.27], [-3.88, 4.26, 36.25], [-0.01, 6.96, 35.4], [-2.43, 8.74, 35.4], [-2.55, 6.06, 34.54], [0.11, 9.65, 34.55], [-5.09, 5.12, 33.71], [-2.35, 10.56, 33.67], [-1.22, 7.87, 32.84], [1.27, 7.85, 32.82], [0.13, 10.54, 31.97], [-2.27, 12.33, 31.95], [-2.39, 9.65, 31.08], [-0.06, 6.07, 31.15], [0.04, 8.67, 30.16], [-2.54, 6.97, 30.29], [-1.01, 11.49, 29.51], [-3.89, 4.29, 29.57], [-0.08, 6.8, 28.57], [-2.51, 8.75, 28.54], [2.45, 6.02, 41.28], [-0.21, 2.52, 41.28], [-0.05, 5.25, 40.5], [-2.71, 3.29, 40.51], [3.78, 7.85, 39.66], [-8.73, 7.86, 39.62], [-0.16, 3.45, 38.82], [-2.59, 5.08, 38.82], [-2.7, 2.46, 37.96], [-4.74, 13.25, 37.96], [-0.24, 1.55, 37.13], [2.49, 6.97, 37.13], [-1.38, 4.26, 36.27], [1.13, 4.26, 36.25], [4.99, 6.96, 35.4], [2.58, 8.74, 35.4], [2.46, 6.06, 34.54], [-0.21, 2.47, 34.55], [-0.08, 5.14, 33.7], [-2.67, 3.37, 33.7], [3.78, 7.86, 32.85], [-8.73, 7.85, 32.83], [-0.17, 3.38, 31.99], [-2.58, 5.13, 31.99], [-2.72, 2.42, 31.14], [-4.72, 13.28, 31.15], [-0.21, 1.51, 30.24], [2.47, 7.03, 30.2], [-1.37, 4.2, 29.52], [1.12, 4.23, 29.55], [4.85, 6.87, 28.59], [2.79, 8.88, 28.56]], "relaxed_positions_A": [[-1.16, 6.2, 6.72], [-6.53, 7.34, 7.94], [-1.44, 3.99, 7.86], [-5.92, 10.04, 7.33], [0.12, 2.63, 9.44], [-4.15, 14.11, 9.27], [2.58, 3.6, 9.53], [2.8, 6.22, 9.64], [-5.87, 9.81, 11.66], [-1.09, 3.59, 11.74], [-5.94, 7.18, 11.74], [-0.93, 6.35, 11.82], [2.82, 6.35, 13.9], [2.66, 3.59, 13.98], [0.0, 0.0, 13.98], [0.07, 2.63, 14.06], [-1.02, 6.22, 16.13], [-5.94, 7.18, 16.21], [-1.09, 3.59, 16.21], [-5.78, 9.94, 16.29], [0.16, 2.76, 18.37], [0.0, 0.0, 18.44], [2.66, 3.59, 18.44], [2.73, 6.22, 18.52], [-5.87, 9.81, 20.6], [-1.09, 3.59, 20.68], [-5.94, 7.18, 20.68], [-0.93, 6.35, 20.76], [2.76, 6.61, 22.92], [2.73, 3.9, 22.75], [-0.11, 0.26, 22.68], [0.18, 2.82, 22.97], [-0.44, 6.29, 25.06], [3.63, 7.68, 25.9], [-1.08, 3.75, 25.11], [-6.08, 10.16, 25.3], [-0.15, 2.64, 27.52], [-7.51, 6.34, 27.46], [-5.08, 9.71, 27.85], [2.4, 5.83, 27.59], [-3.35, 13.38, 6.72], [0.98, 7.34, 7.94], [-3.63, 11.17, 7.86], [-3.73, 2.85, 7.33], [-2.06, 9.81, 9.44], [-1.96, 6.93, 9.27], [0.39, 10.78, 9.53], [-4.71, 6.22, 9.64], [1.64, 9.81, 11.66], [-3.28, 10.77, 11.74], [1.56, 7.18, 11.74], [-8.44, 6.35, 11.82], [-4.68, 6.35, 13.9], [-4.85, 3.59, 13.98], [-2.19, 7.18, 13.98], [-2.12, 9.81, 14.06], [-3.21, 13.4, 16.13], [1.56, 7.18, 16.21], [-3.28, 10.77, 16.21], [-3.59, 2.76, 16.29], [-2.02, 9.94, 18.37], [-2.19, 7.18, 18.44], [-4.85, 3.59, 18.44], [-4.78, 6.22, 18.52], [1.64, 9.81, 20.6], [-3.28, 10.77, 20.68], [1.56, 7.18, 20.68], [-8.44, 6.35, 20.76], [-4.71, 6.36, 22.9], [-4.75, 3.58, 22.99], [-2.09, 7.13, 23.06], [-2.06, 9.81, 22.96], [-3.66, 13.61, 25.0], [-6.35, 7.39, 25.03], [-3.68, 10.92, 24.71], [-3.43, 2.63, 25.28], [-2.06, 10.85, 26.92], [0.28, 9.58, 27.51], [-2.5, 5.86, 27.91], [-3.7, 7.5, 26.31], [-7.56, 6.0, 41.31], [-4.91, 9.68, 41.31], [-4.75, 12.41, 40.53], [2.3, 3.27, 40.53], [-6.23, 7.84, 39.68], [-3.73, 7.84, 39.65], [-4.86, 10.62, 38.85], [2.41, 5.06, 38.85], [-7.4, 9.63, 37.99], [-5.05, 6.05, 37.99], [-4.93, 8.72, 37.16], [-7.52, 6.96, 37.15], [-6.07, 11.43, 36.3], [-3.57, 11.43, 36.28], [-5.02, 6.95, 35.42], [-7.44, 8.73, 35.42], [-7.56, 6.04, 34.57], [-4.9, 9.63, 34.57], [-4.78, 12.3, 33.72], [2.34, 3.39, 33.73], [-6.23, 7.83, 32.88], [-3.71, 7.86, 32.86], [-4.86, 10.54, 32.01], [2.41, 5.15, 32.01], [-7.38, 9.59, 31.2], [-5.07, 6.05, 31.22], [-4.89, 8.68, 30.27], [-7.51, 6.98, 30.21], [-6.06, 11.43, 29.58], [-3.61, 11.44, 29.43], [-4.98, 6.85, 28.65], [-7.47, 8.9, 28.67], [-2.56, 6.0, 41.31], [0.1, 9.68, 41.31], [-5.06, 5.23, 40.53], [-2.4, 10.45, 40.53], [-1.22, 7.84, 39.68], [1.28, 7.84, 39.65], [0.15, 10.62, 38.85], [-2.28, 12.24, 38.85], [-2.39, 9.63, 37.99], [-0.05, 6.05, 37.99], [0.07, 8.72, 37.16], [-2.52, 6.96, 37.15], [-1.07, 11.43, 36.3], [-3.88, 4.25, 36.28], [-0.01, 6.95, 35.42], [-2.43, 8.73, 35.42], [-2.55, 6.04, 34.57], [0.1, 9.63, 34.57], [-5.1, 5.1, 33.73], [-2.36, 10.56, 33.7], [-1.23, 7.85, 32.87], [1.28, 7.85, 32.84], [0.14, 10.51, 31.99], [-2.27, 12.33, 31.97], [-2.38, 9.65, 31.13], [-0.05, 6.1, 31.17], [0.02, 8.69, 30.15], [-2.53, 6.96, 30.34], [-1.02, 11.48, 29.51], [-3.9, 4.27, 29.57], [-0.06, 6.76, 28.56], [-2.55, 8.71, 28.57], [2.45, 6.0, 41.31], [-0.22, 2.5, 41.31], [-0.06, 5.23, 40.53], [-2.71, 3.27, 40.53], [3.78, 7.84, 39.68], [-8.74, 7.84, 39.65], [-0.16, 3.44, 38.85], [-2.59, 5.06, 38.85], [-2.71, 2.45, 37.99], [-4.74, 13.23, 37.99], [-0.24, 1.54, 37.16], [2.49, 6.96, 37.15], [-1.38, 4.25, 36.3], [1.12, 4.25, 36.28], [4.99, 6.95, 35.42], [2.57, 8.73, 35.42], [2.45, 6.04, 34.57], [-0.21, 2.45, 34.57], [-0.09, 5.12, 33.73], [-2.68, 3.37, 33.73], [3.78, 7.83, 32.86], [-8.74, 7.83, 32.85], [-0.16, 3.37, 32.02], [-2.58, 5.13, 32.01], [-2.73, 2.41, 31.16], [-4.73, 13.24, 31.15], [-0.25, 1.5, 30.3], [2.49, 7.0, 30.22], [-1.38, 4.23, 29.55], [1.09, 4.23, 29.58], [4.9, 6.98, 28.59], [2.71, 8.81, 28.58]], "largest_force_eV_per_A": 0.049}, "notes_on_the_results": {"warnings": ["The joined cell has rearranged, moving an atom of Ag in AgGaTe₂ by 3.4 Å, and another search could end elsewhere.", "The crystals have begun to react or mix, and the values include that. These atoms have lost at least half of their shortest bonds to their own crystal, and are bonded to the other: 1 Te of AgGaTe₂ (from Ga to Mo) and 1 Ga of AgGaTe₂ (from Te to Mo)."]}, "run_times": ["structure search with the learned potential PET-MAD and D3 (176 atoms): 777 s on 16 vCPUs (AMD EPYC).", "r²SCAN+rVV10 potentials and edges of a bulk crystal in our DFT code (8 atoms): 8 s on 16 vCPUs (AMD EPYC).", "HSE06 band edges of a bulk crystal in our DFT code (8 atoms): 13 s on 16 vCPUs (AMD EPYC).", "r²SCAN+rVV10 relaxation of a slab in our DFT code, 7 runs (80 to 176 atoms): 176 to 944 s each on 16 vCPUs (Intel Xeon).", "r²SCAN+rVV10 single point of a slab in our DFT code, 3 runs (176 atoms): 507 to 774 s each on 60 vCPUs (Intel Xeon).", "r²SCAN+rVV10 single point of a slab in our DFT code, 4 runs (80 to 96 atoms): 208 to 433 s each on 16 vCPUs (Intel Xeon)."]}